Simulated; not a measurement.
{"material": "P-3m1 HfS₂(0001) on P-31m SrSb₂O₆(11-20)", "family": "junctions of semiconductors and insulators", "design": {"substrate": "SrSb2O6", "film": "HfS2", "fit": 1}, "method": "One abrupt interface between two stoichiometric slabs in vacuum, at 0 K, with the film strained to the substrate. Indices are on the axes of each space group's standard setting. Each crystal was relaxed beforehand in r²SCAN+rVV10 in VASP. The learned potential PET-MAD ranked its faces and endings, and with D3 chose the arrangement, and but for magnetic metals and some other magnets set the film's thinning and inner displacements and each slab's far face, which DFT holds as they are. r²SCAN+rVV10 in our DFT code (PAW, 480 eV, dipole correction) relaxed up to 6 Å on each side of the interface, and the same atoms of each slab alone, for up to three pairs of endings. The values are those of the pair with the highest work of separation less the cost of its two cuts, which is the potential's less what the bare slabs gain in DFT. Band edges are those of the unstrained bulk crystals in HSE06, plus any spin–orbit shift from r²SCAN in VASP, lined up by the atoms' potentials in each slab's middle, and followed to the interface along any field there.", "check_against_measurements": {"summary": "The valence offsets were compared with published measurements on 103 pairs, whatever face was measured, and the conduction offsets on 40, many of them derived from measured gaps. They were 0.91 and 0.93 eV off (root mean square). Half of the valence offsets were within 0.38 eV, but 19 missed by over 1 eV, and the worst by 3.9 eV. Sorted afterwards, those with a face that is said to be made neutral by a partly filled plane, or with a warning of a field, did no better than predicting no change, and those with a gap of over 6 eV were about 1.2 eV off. The work and the dipole are unchecked. About a fifth of the library was added after this comparison: most of its magnets, ordered alloys and semimetals, every crystal of over 24 atoms, and those with Pr, Nd or a noble gas.", "properties": {"valence offset": {"bar": "missed, with a mean error in a change of 0.92 eV, against a bar of 0.35 and 1.76 for predicting no change", "least_change_taken_as_resolved": "0.95 eV"}, "conduction offset": {"bar": "missed, with a mean error in a change of 0.70 eV, against a bar of 0.35 and 1.42 for predicting no change", "least_change_taken_as_resolved": "0.95 eV"}}}, "warnings": ["Nothing tests how far the two crystals would react in time, or whether this interface could be grown. Other faces, endings or oxygen contents can give very different values."], "substrate": {"formula": "SrSb2O6", "space_group": "P-31m", "lattice_lengths_A": [5.286, 5.286, 5.347], "face": "(11-20)", "cells_in_the_ending": 1, "outer_planes_before_relaxing": "O₂, O at 0.3 Å, SrSb₂ at 1.0 Å, O at 1.6 Å", "on_the_relaxed_bare_face": "each element's outermost atom lies at a depth of 0.0 Å for O, 1.0 Å for Sr and 1.1 Å for Sb", "hse06_gap_eV": 4.86, "r2scan_rvv10_gap_without_spin_orbit_coupling_eV": 3.7, "spin_orbit_coupling_included": true, "bare_ionisation_energy_eV": 8.85, "bare_electron_affinity_eV": 3.99}, "film": {"formula": "HfS2", "space_group": "P-3m1", "lattice_lengths_A": [3.63, 3.63, 5.885], "face": "(0001)", "cells_in_the_ending": 1, "outer_planes_before_relaxing": "S, Hf at 1.4 Å, S at 2.9 Å", "on_the_relaxed_bare_face": "each element's outermost atom lies at a depth of 0.0 Å for S and 1.5 Å for Hf", "note": "The lattice lengths are the unstrained crystal's, and the bare levels the strained film's.", "hse06_gap_eV": 1.85, "r2scan_rvv10_gap_without_spin_orbit_coupling_eV": 1.33, "spin_orbit_coupling_included": true, "bare_ionisation_energy_eV": 6.73, "bare_electron_affinity_eV": 4.88}, "fit": "9 cells of HfS₂(0001) on 2 of SrSb₂O₆(11-20), with [2-1-10] along [1-101], in 97.9 Å² and 234 atoms; the film is strained by −1.8% and −2.9% in the plane and +2.1% along its normal", "values": {"valence_offset_eV": 2.0, "conduction_offset_eV": -1.01, "work_of_separation_J_per_m2": 0.28, "shortest_distance_across_A": 2.9, "interface_dipole_eV": -0.12, "alignment": "straddling (type I), with the lower conduction edge in HfS₂ and the higher valence edge in HfS₂"}, "standard_errors": {}, "definitions": {"valence_offset_eV": "The film's valence edge less the substrate's.", "conduction_offset_eV": "The film's conduction edge less the substrate's.", "work_of_separation_J_per_m2": "The energy to part the interface into two relaxed slabs, with the film still strained.", "shortest_distance_across_A": "The shortest distance between an atom of the substrate and one of the film.", "interface_dipole_eV": "How far joining raises the film's levels against the substrate's, from where a common vacuum level puts them."}, "search": ["the learned potential PET-MAD, with D3's dispersion, relaxed 32 placings, and has a work of separation of 0.32 J/m² for this one", "SrSb₂O₆ ends, before relaxing and in one cell of its face, in O₂, O at 0.3 Å, SrSb₂ at 1.0 Å, O at 1.6 Å", "HfS₂ ends, before relaxing and in one cell of its face, in S, Hf at 1.4 Å, S at 2.9 Å"], "other_endings": [], "bonding": "shortest distance across 2.90 Å (S–O, the film's atom first); contacts within 1.17 times their covalent radii and 0.7 Å of both atoms' shortest: S–Sr 1.0 per nm² at 3.46 Å", "structure": {"cell_A": [[5.347, 9.156, 0.0], [-5.347, 9.156, 0.0], [0.0, 0.0, 56.0]], "symbols": "O O O Sr Sb Sb O O O O O O Sr Sb Sb O O O O O O Sr Sb Sb O O O O O O Sr Sb Sb O O O O O O Sr Sb Sb O O O O O O Sr Sb Sb O O O O O O Sr Sb Sb O O O O O O Sr Sb Sb O O O O O O Sr Sb Sb O O O O O O Sr Sb Sb O O O O O O Sr Sb Sb O O O O O O Sr Sb Sb O O O O O O Sr Sb Sb O O O O O O Sr Sb Sb O O O S Hf S S Hf S S Hf S S Hf S S Hf S S Hf S S Hf S S Hf S S Hf S S Hf S S Hf S S Hf S S Hf S S Hf S S Hf S S Hf S S Hf S S Hf S S Hf S S Hf S S Hf S S Hf S S Hf S S Hf S S Hf S S Hf S S Hf S S Hf S S Hf S S Hf S S Hf S S Hf S S Hf S S Hf S S Hf S S Hf S", "substrate_atoms": 126, "positions_from_the_learned_potential_A": [[-3.76, 10.86, 7.43], [1.59, 7.45, 7.42], [1.15, 4.58, 8.01], [0.12, 9.15, 8.44], [2.3, 6.11, 8.49], [-3.04, 12.19, 8.49], [-1.77, 13.73, 8.75], [3.7, 7.31, 9.41], [-1.65, 11.0, 9.41], [1.46, 6.31, 10.24], [1.46, 2.85, 10.25], [1.57, 9.15, 10.46], [-0.13, 4.58, 11.01], [-2.67, 10.69, 11.11], [2.68, 7.62, 11.11], [3.81, 9.15, 11.71], [-1.56, 12.0, 12.11], [-1.56, 15.46, 12.11], [-3.78, 10.88, 12.77], [1.57, 7.43, 12.77], [1.57, 4.58, 13.11], [-0.0, 9.16, 13.76], [2.67, 6.1, 13.76], [-2.67, 12.21, 13.76], [-1.57, 13.73, 14.41], [3.78, 7.43, 14.76], [-1.57, 10.88, 14.76], [1.57, 6.3, 15.41], [1.57, 2.85, 15.41], [1.57, 9.16, 15.75], [-0.0, 4.58, 16.4], [-2.67, 10.68, 16.4], [2.67, 7.63, 16.4], [3.78, 9.16, 17.06], [-1.57, 12.01, 17.4], [-1.57, 15.46, 17.4], [-3.78, 10.88, 18.05], [1.57, 7.43, 18.05], [1.57, 4.58, 18.4], [0.0, 9.16, 19.05], [2.67, 6.1, 19.05], [-2.67, 12.21, 19.05], [-1.57, 13.73, 19.7], [3.71, 7.5, 20.02], [-1.64, 10.81, 20.03], [1.54, 6.3, 20.69], [1.54, 2.86, 20.7], [1.46, 9.16, 21.14], [0.14, 4.58, 21.84], [-2.72, 10.68, 21.71], [2.62, 7.63, 21.69], [3.72, 9.16, 22.37], [-1.51, 12.04, 22.53], [-1.5, 15.46, 22.53], [-3.71, 11.01, 23.42], [1.6, 7.27, 23.37], [1.76, 4.57, 24.08], [5.28, 9.16, 24.35], [3.01, 6.12, 24.3], [-2.3, 12.2, 24.32], [-1.15, 13.76, 24.77], [3.72, 7.5, 25.29], [-1.48, 10.85, 25.28], [1.59, 10.86, 7.43], [-3.76, 7.45, 7.42], [1.15, 13.73, 8.01], [-5.23, 9.15, 8.44], [-3.04, 6.11, 8.49], [2.3, 12.19, 8.49], [-1.77, 4.58, 8.75], [-1.65, 7.31, 9.41], [3.7, 11.0, 9.41], [1.46, 15.46, 10.24], [1.46, 12.01, 10.25], [-3.78, 9.15, 10.46], [-0.13, 13.73, 11.01], [2.68, 10.69, 11.11], [-2.67, 7.62, 11.11], [-1.53, 9.15, 11.71], [-1.56, 2.85, 12.11], [-1.56, 6.3, 12.11], [1.57, 10.88, 12.77], [-3.78, 7.43, 12.77], [1.57, 13.73, 13.11], [0.0, 18.31, 13.76], [-2.67, 6.1, 13.76], [2.67, 12.21, 13.76], [-1.57, 4.58, 14.41], [-1.57, 7.43, 14.76], [3.78, 10.88, 14.76], [1.57, 15.46, 15.41], [1.57, 12.01, 15.41], [-3.78, 9.16, 15.75], [-0.0, 13.73, 16.4], [2.67, 10.68, 16.4], [-2.67, 7.63, 16.4], [-1.57, 9.16, 17.06], [-1.57, 2.85, 17.4], [-1.57, 6.3, 17.4], [1.57, 10.88, 18.05], [-3.78, 7.43, 18.05], [1.57, 13.73, 18.4], [0.0, 18.31, 19.05], [-2.67, 6.1, 19.05], [2.67, 12.21, 19.05], [-1.57, 4.58, 19.7], [-1.64, 7.5, 20.02], [3.71, 10.81, 20.02], [1.54, 15.46, 20.7], [1.54, 12.02, 20.69], [-3.89, 9.16, 21.16], [0.14, 13.73, 21.84], [2.62, 10.68, 21.69], [-2.71, 7.63, 21.7], [-1.61, 9.16, 22.37], [-1.5, 2.86, 22.53], [-1.5, 6.28, 22.52], [1.6, 11.05, 23.37], [-3.7, 7.31, 23.43], [1.76, 13.75, 24.09], [-0.02, 9.16, 24.33], [-2.29, 6.12, 24.32], [3.02, 12.2, 24.29], [-1.14, 4.56, 24.77], [-1.45, 7.45, 25.29], [3.73, 10.81, 25.28], [2.58, 13.3, 48.58], [0.8, 14.31, 47.1], [-2.77, 6.17, 45.63], [2.58, 13.28, 42.62], [0.8, 14.29, 41.14], [-2.77, 6.15, 39.66], [2.58, 13.28, 36.6], [0.8, 14.29, 35.13], [-2.77, 6.15, 33.65], [2.59, 13.26, 30.66], [0.79, 14.25, 29.2], [-2.78, 6.09, 27.69], [-0.99, 7.2, 48.58], [-2.77, 8.21, 47.1], [-0.99, 9.22, 45.63], [-0.98, 7.18, 42.62], [-2.77, 8.19, 41.14], [-0.99, 9.2, 39.66], [-0.98, 7.18, 36.6], [-2.77, 8.19, 35.13], [-0.99, 9.2, 33.65], [-0.99, 7.15, 30.63], [-2.75, 8.15, 29.13], [-0.96, 9.16, 27.7], [0.8, 10.25, 48.58], [-0.99, 11.26, 47.1], [0.79, 12.27, 45.63], [0.8, 10.23, 42.62], [-0.98, 11.24, 41.14], [0.8, 12.25, 39.66], [0.8, 10.23, 36.6], [-0.98, 11.24, 35.13], [0.8, 12.25, 33.65], [0.79, 10.21, 30.64], [-0.97, 11.21, 29.13], [0.82, 12.23, 27.67], [4.36, 10.25, 48.58], [2.58, 11.26, 47.1], [-0.99, 3.12, 45.63], [4.36, 10.23, 42.62], [2.58, 11.24, 41.14], [-0.99, 3.09, 39.66], [4.36, 10.23, 36.6], [2.58, 11.24, 35.13], [-0.99, 3.09, 33.65], [4.38, 10.19, 30.64], [2.59, 11.21, 29.18], [-0.98, 3.07, 27.73], [0.8, 4.15, 48.58], [-0.99, 5.15, 47.1], [0.79, 6.17, 45.63], [0.8, 4.13, 42.62], [-0.98, 5.14, 41.14], [0.8, 6.15, 39.66], [0.8, 4.13, 36.6], [-0.98, 5.14, 35.13], [0.8, 6.15, 33.65], [0.8, 4.1, 30.65], [-0.97, 5.1, 29.16], [0.81, 6.12, 27.68], [2.58, 7.2, 48.58], [0.8, 8.21, 47.1], [2.58, 9.22, 45.63], [2.58, 7.18, 42.62], [0.8, 8.19, 41.14], [2.58, 9.2, 39.66], [2.58, 7.18, 36.6], [0.8, 8.19, 35.13], [2.58, 9.2, 33.65], [2.59, 7.16, 30.66], [0.81, 8.16, 29.18], [2.58, 9.17, 27.71], [0.8, 16.36, 48.58], [4.36, 8.21, 47.1], [-4.55, 9.22, 45.63], [0.8, 16.34, 42.62], [4.36, 8.19, 41.14], [-4.55, 9.2, 39.66], [0.8, 16.34, 36.6], [4.36, 8.19, 35.13], [-4.55, 9.2, 33.65], [0.82, 16.32, 30.62], [4.35, 8.15, 29.16], [-4.56, 9.17, 27.64], [-2.77, 10.25, 48.58], [0.8, 2.1, 47.1], [-2.77, 12.27, 45.63], [-2.77, 10.23, 42.62], [0.8, 2.09, 41.14], [-2.77, 12.25, 39.66], [-2.77, 10.23, 36.6], [0.8, 2.09, 35.13], [-2.77, 12.25, 33.65], [-2.76, 10.19, 30.6], [0.79, 2.07, 29.16], [-2.78, 12.25, 27.69], [-0.99, 13.3, 48.58], [2.58, 5.15, 47.1], [-0.99, 15.32, 45.63], [-0.98, 13.28, 42.62], [2.58, 5.14, 41.14], [-0.99, 15.3, 39.66], [-0.98, 13.28, 36.6], [2.58, 5.14, 35.13], [-0.99, 15.3, 33.65], [-0.99, 13.22, 30.65], [2.59, 5.11, 29.19], [-0.97, 15.25, 27.74]], "relaxed_positions_A": [[-3.76, 10.86, 7.43], [1.59, 7.45, 7.42], [1.15, 4.58, 8.01], [0.12, 9.15, 8.44], [2.3, 6.11, 8.49], [-3.04, 12.19, 8.49], [-1.77, 13.73, 8.75], [3.7, 7.31, 9.41], [-1.65, 11.0, 9.41], [1.46, 6.31, 10.24], [1.46, 2.85, 10.25], [1.57, 9.15, 10.46], [-0.13, 4.58, 11.01], [-2.67, 10.69, 11.11], [2.68, 7.62, 11.11], [3.81, 9.15, 11.71], [-1.56, 12.0, 12.11], [-1.56, 15.46, 12.11], [-3.78, 10.88, 12.77], [1.57, 7.43, 12.77], [1.57, 4.58, 13.11], [0.0, 9.16, 13.76], [2.67, 6.1, 13.76], [-2.67, 12.21, 13.76], [-1.57, 13.73, 14.41], [3.78, 7.43, 14.76], [-1.57, 10.88, 14.76], [1.57, 6.3, 15.41], [1.57, 2.85, 15.41], [1.57, 9.16, 15.75], [0.0, 4.58, 16.4], [-2.67, 10.68, 16.4], [2.67, 7.63, 16.4], [3.78, 9.16, 17.06], [-1.57, 12.01, 17.4], [-1.57, 15.46, 17.4], [-3.78, 10.88, 18.05], [1.57, 7.43, 18.05], [1.57, 4.58, 18.4], [0.0, 9.16, 19.05], [2.67, 6.1, 19.05], [-2.67, 12.21, 19.05], [-1.57, 13.73, 19.7], [3.71, 7.5, 20.02], [-1.64, 10.82, 20.02], [1.55, 6.3, 20.69], [1.54, 2.85, 20.69], [1.46, 9.16, 21.15], [0.14, 4.58, 21.82], [-2.71, 10.68, 21.69], [2.63, 7.63, 21.68], [3.72, 9.16, 22.36], [-1.5, 12.02, 22.52], [-1.49, 15.46, 22.52], [-3.71, 11.02, 23.4], [1.61, 7.27, 23.36], [1.76, 4.57, 24.09], [5.28, 9.16, 24.32], [3.02, 6.11, 24.28], [-2.29, 12.2, 24.3], [-1.14, 13.75, 24.73], [3.72, 7.49, 25.29], [-1.5, 10.86, 25.28], [1.59, 10.86, 7.43], [-3.76, 7.45, 7.42], [1.15, 13.73, 8.01], [-5.23, 9.15, 8.44], [-3.04, 6.11, 8.49], [2.3, 12.19, 8.49], [-1.77, 4.58, 8.75], [-1.65, 7.31, 9.41], [3.7, 11.0, 9.41], [1.46, 15.46, 10.24], [1.46, 12.01, 10.25], [-3.78, 9.15, 10.46], [-0.13, 13.73, 11.01], [2.68, 10.69, 11.11], [-2.67, 7.62, 11.11], [-1.53, 9.15, 11.71], [-1.56, 2.85, 12.11], [-1.56, 6.3, 12.11], [1.57, 10.88, 12.77], [-3.78, 7.43, 12.77], [1.57, 13.73, 13.11], [0.0, 18.31, 13.76], [-2.67, 6.1, 13.76], [2.67, 12.21, 13.76], [-1.57, 4.58, 14.41], [-1.57, 7.43, 14.76], [3.78, 10.88, 14.76], [1.57, 15.46, 15.41], [1.57, 12.01, 15.41], [-3.78, 9.16, 15.75], [0.0, 13.73, 16.4], [2.67, 10.68, 16.4], [-2.67, 7.63, 16.4], [-1.57, 9.16, 17.06], [-1.57, 2.85, 17.4], [-1.57, 6.3, 17.4], [1.57, 10.88, 18.05], [-3.78, 7.43, 18.05], [1.57, 13.73, 18.4], [0.0, 18.31, 19.05], [-2.67, 6.1, 19.05], [2.67, 12.21, 19.05], [-1.57, 4.58, 19.7], [-1.64, 7.5, 20.02], [3.71, 10.81, 20.02], [1.55, 15.46, 20.69], [1.54, 12.01, 20.68], [-3.88, 9.16, 21.16], [0.14, 13.74, 21.82], [2.63, 10.68, 21.68], [-2.71, 7.63, 21.69], [-1.61, 9.16, 22.35], [-1.49, 2.85, 22.52], [-1.49, 6.29, 22.52], [1.61, 11.05, 23.36], [-3.7, 7.29, 23.41], [1.76, 13.75, 24.09], [-0.03, 9.16, 24.3], [-2.28, 6.11, 24.3], [3.03, 12.2, 24.28], [-1.13, 4.56, 24.72], [-1.48, 7.45, 25.28], [3.73, 10.83, 25.28], [2.59, 13.3, 48.58], [0.8, 14.3, 47.1], [-2.76, 6.16, 45.63], [2.59, 13.28, 42.61], [0.81, 14.29, 41.14], [-2.76, 6.14, 39.66], [2.59, 13.28, 36.6], [0.81, 14.29, 35.13], [-2.76, 6.14, 33.65], [2.59, 13.25, 30.68], [0.79, 14.26, 29.22], [-2.77, 6.09, 27.71], [-0.98, 7.19, 48.58], [-2.76, 8.2, 47.1], [-0.98, 9.21, 45.63], [-0.98, 7.17, 42.61], [-2.76, 8.18, 41.14], [-0.98, 9.19, 39.66], [-0.98, 7.17, 36.6], [-2.76, 8.18, 35.13], [-0.98, 9.19, 33.65], [-0.99, 7.15, 30.66], [-2.76, 8.16, 29.16], [-0.97, 9.16, 27.71], [0.8, 10.25, 48.58], [-0.98, 11.25, 47.1], [0.8, 12.27, 45.63], [0.8, 10.23, 42.61], [-0.98, 11.24, 41.14], [0.8, 12.24, 39.66], [0.8, 10.23, 36.6], [-0.98, 11.24, 35.13], [0.8, 12.24, 33.65], [0.79, 10.21, 30.66], [-0.97, 11.21, 29.15], [0.82, 12.23, 27.69], [4.37, 10.25, 48.58], [2.58, 11.25, 47.1], [-0.98, 3.11, 45.63], [4.37, 10.23, 42.61], [2.59, 11.24, 41.14], [-0.98, 3.09, 39.66], [4.37, 10.23, 36.6], [2.59, 11.24, 35.13], [-0.98, 3.09, 33.65], [4.38, 10.19, 30.66], [2.59, 11.21, 29.2], [-0.98, 3.08, 27.74], [0.8, 4.14, 48.58], [-0.98, 5.15, 47.1], [0.8, 6.16, 45.63], [0.8, 4.12, 42.61], [-0.98, 5.13, 41.14], [0.8, 6.14, 39.66], [0.8, 4.12, 36.6], [-0.98, 5.13, 35.13], [0.8, 6.14, 33.65], [0.8, 4.1, 30.68], [-0.98, 5.11, 29.19], [0.81, 6.12, 27.7], [2.59, 7.19, 48.58], [0.8, 8.2, 47.1], [2.58, 9.21, 45.63], [2.59, 7.17, 42.61], [0.81, 8.18, 41.14], [2.59, 9.19, 39.66], [2.59, 7.17, 36.6], [0.81, 8.18, 35.13], [2.59, 9.19, 33.65], [2.58, 7.15, 30.68], [0.81, 8.16, 29.19], [2.58, 9.17, 27.72], [0.8, 16.35, 48.58], [4.37, 8.2, 47.1], [-4.55, 9.21, 45.63], [0.8, 16.33, 42.61], [4.37, 8.18, 41.14], [-4.54, 9.19, 39.66], [0.8, 16.33, 36.6], [4.37, 8.18, 35.13], [-4.54, 9.19, 33.65], [0.81, 16.32, 30.65], [4.35, 8.15, 29.18], [-4.55, 9.17, 27.67], [-2.76, 10.25, 48.58], [0.8, 2.1, 47.1], [-2.76, 12.27, 45.63], [-2.76, 10.23, 42.61], [0.81, 2.08, 41.14], [-2.76, 12.24, 39.66], [-2.76, 10.23, 36.6], [0.81, 2.08, 35.13], [-2.76, 12.24, 33.65], [-2.76, 10.2, 30.63], [0.79, 2.07, 29.19], [-2.78, 12.25, 27.71], [-0.98, 13.3, 48.58], [2.58, 5.15, 47.1], [-0.98, 15.32, 45.63], [-0.98, 13.28, 42.61], [2.59, 5.13, 41.14], [-0.98, 15.3, 39.66], [-0.98, 13.28, 36.6], [2.59, 5.13, 35.13], [-0.98, 15.3, 33.65], [-0.98, 13.22, 30.67], [2.59, 5.12, 29.21], [-0.98, 15.26, 27.75]], "largest_force_eV_per_A": 0.066}, "run_times": ["structure search with the learned potential PET-MAD and D3 (234 atoms): 770 s on 16 vCPUs (AMD EPYC).", "r²SCAN+rVV10 potentials and edges of a bulk crystal in our DFT code, 2 runs (3 to 9 atoms): 5 s each on 16 vCPUs (AMD EPYC).", "HSE06 band edges of a bulk crystal in our DFT code, 2 runs (3 to 9 atoms): 8 to 9 s each on 16 vCPUs (AMD EPYC).", "r²SCAN+rVV10 relaxation of a slab in our DFT code, 3 runs (108 to 234 atoms): 107 to 639 s each on 16 vCPUs (Intel Xeon).", "r²SCAN+rVV10 single point of a slab in our DFT code, 3 runs (108 to 234 atoms): 70 to 342 s each on 16 vCPUs (Intel Xeon)."]}